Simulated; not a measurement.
{"property": "segregation of a dopant, solute or vacancy to a planar fault", "host": "Si", "host_structure": "diamond-cubic", "fault": "extrinsic stacking fault on (1 1 1)", "guest": "Hf on a site of Si, neutral", "series": ["Guests on sites of Si at the extrinsic stacking fault on (1 1 1) in diamond-cubic Si"], "definition": "A segregation energy is that of the cell with the guest at a site, less that with it at the reference, 14.5 Å from the fault's middle. A negative one means that the fault binds the guest. The record is for this charge alone, which needn't be the stable one.", "method": "r²SCAN in VASP 6.6.1, with plane waves and PAW, in a fixed periodic cell of 240 sites, in which the faults lie 31 Å apart and the guest 13.3 Å from its images. The learned potential PET-MAD, which knows no charge, relaxed 24 starts, with the guest or its neighbours pushed off each site. r²SCAN relaxed every atom, from each ideal site and from a form off it, and from six pushes of the guest or a neighbour, shaken and without symmetry. It took the PAW files Si and Hf_sv_GW, and our own optimiser moved the atoms. Any Bader charges are critic2's, on VASP's grid, and any moments are within the PAW spheres. The plane waves had a cutoff of 390 eV, with Gaussian smearing of 0.01 eV, and energies are taken to zero width. The k-mesh was 2×2×1, shifted off Γ. Each final structure was run with and without spin, unless it had closed shells and a gap of over 0.4 eV, and the lower state kept. HSE06 and PBEsol repeated the main sites as single points on r²SCAN's structures, at 390 and 390 eV. The structures were scaled by 0.999 for PBEsol, which brings the pure host to that functional's own volume. HSE06 began from r²SCAN's spin, at the one k-point (¼, ¼, ¼) and with a coarser grid for the orbitals, and its energies add r²SCAN's change from those to its own mesh and grid. There is no spin–orbit coupling, and no vibration or temperature. Neighbours are listed out to 2.87 Å, or to 1.22 times the nearest one's distance if that is more. The clean fault's and the perfect crystal's values are from smaller cells, with their own meshes and cutoffs.", "known_errors": "No segregation energy has been checked against a measurement. Wider or longer cells moved ten guests' energies by 0.003 eV (3%) on average, and at most by 0.019. A search with about three times the starts, and harder shakes, changed one of 32 cases drawn at random by over 0.01 eV: an interstitial H, by 0.08. None of those guests had a lone pair. Any checks and tests that are quoted were made in another program, our DFT code, on like cells. On 33 cases in semiconductors, the two programs' segregation energies differed on average by 0.005 eV (2%) in r²SCAN and 0.004 (2%) in HSE06, and at most by 0.04 of 1.5 eV.", "doubts": ["Some of these results are doubtful; see the notes after them."], "segregation_energy_on_the_site_nearest_the_fault's_middle_eV": {"r2SCAN": -0.426, "HSE06": -0.345, "PBEsol": -0.723}, "agreement": "The methods agree on the sign. They span 0.378, or 76% of their mean size.", "sites": [{"height_ang": -1.18, "segregation_energy_eV": {"r2SCAN": -0.426, "HSE06": -0.345, "PBEsol": -0.723}, "r2SCAN": {"without_the_guest": {"stacking": "cubic", "neighbours_ang": "4 Si at 2.355"}, "neighbours_ang": "3 Si at 2.538, 1 Si at 2.840, 1 Si at 2.918, 3 Si at 3.094", "move_off_the_site_ang": 1.01, "bader_charge_e": 1.4, "gap_on_a_mesh_that_misses_the_band_edges_eV": 0.92}}, {"height_ang": -1.96, "segregation_energy_eV": {"r2SCAN": -0.031, "HSE06": -0.035, "PBEsol": -0.018}, "r2SCAN": {"without_the_guest": {"stacking": "hexagonal", "neighbours_ang": "3 Si at 2.356, 1 Si at 2.374"}, "neighbours_ang": "1 Si at 2.574, 3 Si at 2.586", "move_off_the_site_ang": 0.03, "bader_charge_e": 1.5, "gap_on_a_mesh_that_misses_the_band_edges_eV": 0.96}}, {"height_ang": -4.34, "segregation_energy_eV": {"r2SCAN": -0.045}, "r2SCAN": {"without_the_guest": {"stacking": "hexagonal", "neighbours_ang": "3 Si at 2.357, 1 Si at 2.374"}, "neighbours_ang": "1 Si at 2.573, 3 Si at 2.586", "move_off_the_site_ang": 0.03, "bader_charge_e": 1.5, "gap_on_a_mesh_that_misses_the_band_edges_eV": 0.97}}, {"height_ang": -5.13, "segregation_energy_eV": {"r2SCAN": -0.422}, "r2SCAN": {"without_the_guest": {"stacking": "cubic", "neighbours_ang": "4 Si at 2.356"}, "neighbours_ang": "3 Si at 2.538, 1 Si at 2.844, 1 Si at 2.909, 1 Si at 3.096", "move_off_the_site_ang": 1.0, "bader_charge_e": 1.4, "gap_on_a_mesh_that_misses_the_band_edges_eV": 0.98}}, {"height_ang": -13.76, "segregation_energy_eV": {"r2SCAN": 0.001}, "r2SCAN": {"without_the_guest": {"stacking": "cubic", "neighbours_ang": "4 Si at 2.355"}, "neighbours_ang": "4 Si at 2.583", "move_off_the_site_ang": 0.01, "bader_charge_e": 1.5, "gap_on_a_mesh_that_misses_the_band_edges_eV": 0.94}}, {"height_ang": 14.54, "role": "the reference", "stands_at_eV": 0.0, "r2SCAN": {"without_the_guest": {"stacking": "cubic", "neighbours_ang": "4 Si at 2.355"}, "neighbours_ang": "4 Si at 2.583", "move_off_the_site_ang": 0.01, "bader_charge_e": 1.5, "gap_on_a_mesh_that_misses_the_band_edges_eV": 0.94}}], "change_in_the_fault's_energy_for_each_percent_of_those_sites_mJ_per_m2": {"about": "It's an estimate for dilute guests spread at random, with no segregation. One part sums the energies on the 8 atomic planes of Si nearest the fault, and is uncertain by about 0.5, from the reference alone. The other is from the fault's own stress, as each per cent changes the lattice by +0.241%, taken as alike along all axes.", "r2SCAN": -19.9, "its_parts": {"from_the_sites": -23.1, "from_the_lattice": 3.2}}, "relaxation_volume_at_the_reference_from_the_cell's_pressure_r2SCAN_ang3": 14.6, "clean_fault_r2SCAN": {"energy_mJ_per_m2": 42.3, "expansion_along_the_normal_ang": 0.036, "volume_for_each_site_ang3": 20.15}, "perfect_crystal_r2SCAN": {"space_group": "Fd-3m (227)", "unstrained_cell_to_which_the_indices_refer": {"a_ang": 5.44, "b_ang": 5.44, "c_ang": 5.44, "alpha": 90.0, "beta": 90.0, "gamma": 90.0}, "bulk_modulus_at_fixed_shape_and_sites_GPa": 98, "unstrained_gap_on_its_own_denser_mesh_eV": 0.78}, "structures_r2SCAN": {"about": "The atoms are those nearest the guest, in Å from it, with z along the fault's normal.", "cell_ang": [[11.54, -6.663, 0.0], [0.0, 13.325, 0.0], [0.0, 0.0, 31.444]], "at_a_height_of_-1.18_ang": ["Hf 0.000 0.000 0.000", "Si 2.185 -1.260 0.285", "Si 0.001 2.522 0.285", "Si -2.185 -1.261 0.284", "Si 0.001 0.000 -2.840", "Si 0.000 0.001 2.918", "Si -1.982 -1.144 -2.081", "Si 0.001 2.290 -2.081", "Si 1.985 -1.145 -2.081", "Si -1.963 -3.436 1.034", "Si -3.957 0.018 1.034", "Si 1.995 3.419 1.034", "Si 3.958 0.019 1.034", "Si 1.965 -3.436 1.034", "Si -1.994 3.420 1.034"], "at_the_reference": ["Hf 0.000 0.000 0.000", "Si 2.104 1.214 -0.879", "Si 0.000 -2.429 -0.879", "Si -2.103 1.214 -0.880", "Si 0.001 -0.001 2.585", "Si 1.947 3.375 -0.010", "Si -3.896 -0.003 -0.010", "Si -1.946 3.375 -0.010", "Si 3.897 -0.003 -0.010", "Si -1.950 -3.374 -0.010", "Si 1.951 -3.374 -0.010", "Si -1.954 -1.129 3.180", "Si 0.001 2.257 3.180", "Si 1.956 -1.130 3.180", "Si 1.949 1.125 -3.208", "Si 0.000 -2.251 -3.208", "Si -1.949 1.125 -3.208"]}, "notes_on_the_results": {"doubts": ["The lowest form found isn't the same at every site, so a lower one may have been missed at some.", "Every method takes the structures that r²SCAN prefers. At one or more sites, PBEsol probably prefers another form, so from its own lowest structures its energies would differ."]}, "run_times": ["r²SCAN relaxation of the perfect crystal, in VASP (2 atoms): 40 s on 16 vCPUs (AMD EPYC).", "r²SCAN relaxation of a fault, with single points of it and of the perfect crystal, in VASP (20 atoms): 206 s on 32 vCPUs (AMD EPYC).", "a search of a guest's sites and forms on the learned potential PET-MAD (240 atoms): 105 s on 16 vCPUs (Intel Xeon).", "r²SCAN runs of the wide cell without a guest, in VASP, 2 runs (240 atoms): 780 to 2,368 s each on 32 vCPUs (AMD EPYC, Intel Xeon).", "r²SCAN relaxation and single point of a guest at one site, in VASP, 48 runs (240 atoms): 1,893 to 9,189 s each on 32 vCPUs (AMD EPYC, Intel Xeon).", "HSE06 single points on r²SCAN's structures, in VASP, 3 runs (240 atoms): 3,260 to 3,420 s each on 32 vCPUs (AMD EPYC).", "PBEsol search for the perfect crystal's volume, in VASP (2 atoms): 10 s on 16 vCPUs (Intel Xeon).", "PBEsol single points on r²SCAN's structures, in VASP, 3 runs (240 atoms): 543 to 1,203 s each on 32 vCPUs (AMD EPYC, Intel Xeon)."]}